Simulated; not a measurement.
{"material": "I-42m Cu₂CdSnS₄(001) on I4/mmm BaO₂(001)", "family": "junctions of semiconductors and insulators", "design": {"substrate": "BaO2", "film": "Cu2CdSnS4", "fit": 1}, "method": "One abrupt interface between two stoichiometric slabs in vacuum, at 0 K, with the film strained to the substrate. Indices are on the axes of each space group's standard setting. Each crystal was relaxed beforehand in r²SCAN+rVV10 in VASP. The learned potential PET-MAD ranked its faces and endings, and with D3 chose the arrangement, and but for magnetic metals and some other magnets set the film's thinning and inner displacements and each slab's far face, which DFT holds as they are. r²SCAN+rVV10 in our DFT code (PAW, 480 eV, dipole correction) relaxed up to 6 Å on each side of the interface, and the same atoms of each slab alone, for up to three pairs of endings. The values are those of the pair with the highest work of separation less the cost of its two cuts, which is the potential's less what the bare slabs gain in DFT. Band edges are those of the unstrained bulk crystals in HSE06, plus any spin–orbit shift from r²SCAN in VASP, lined up by the atoms' potentials in each slab's middle, and followed to the interface along any field there.", "check_against_measurements": {"summary": "The valence offsets were compared with published measurements on 103 pairs, whatever face was measured, and the conduction offsets on 40, many of them derived from measured gaps. They were 0.91 and 0.93 eV off (root mean square). Half of the valence offsets were within 0.38 eV, but 19 missed by over 1 eV, and the worst by 3.9 eV. Sorted afterwards, those with a face that is said to be made neutral by a partly filled plane, or with a warning of a field, did no better than predicting no change, and those with a gap of over 6 eV were about 1.2 eV off. The work and the dipole are unchecked. About a fifth of the library was added after this comparison: most of its magnets, ordered alloys and semimetals, every crystal of over 24 atoms, and those with Pr, Nd or a noble gas.", "properties": {"valence offset": {"bar": "missed, with a mean error in a change of 0.92 eV, against a bar of 0.35 and 1.76 for predicting no change", "least_change_taken_as_resolved": "0.95 eV"}, "conduction offset": {"bar": "missed, with a mean error in a change of 0.70 eV, against a bar of 0.35 and 1.42 for predicting no change", "least_change_taken_as_resolved": "0.95 eV"}}}, "warnings": ["Nothing tests how far the two crystals would react in time, or whether this interface could be grown. Other faces, endings or oxygen contents can give very different values."], "caution": "Some of these results are doubtful; see the notes after them.", "substrate": {"formula": "BaO2", "space_group": "I4/mmm", "lattice_lengths_A": [3.79, 3.79, 6.813], "face": "(001)", "cells_in_the_ending": 1, "outer_planes_before_relaxing": "O, Ba at 0.7 Å, O at 1.5 Å", "on_the_relaxed_bare_face": "each element's outermost atom lies at a depth of 0.0 Å for O and 0.8 Å for Ba", "hse06_gap_eV": 3.86, "r2scan_rvv10_gap_without_spin_orbit_coupling_eV": 2.68, "spin_orbit_coupling_included": true, "bare_ionisation_energy_eV": 5.54, "bare_electron_affinity_eV": 1.68}, "film": {"formula": "Cu2CdSnS4", "space_group": "I-42m", "lattice_lengths_A": [5.559, 5.559, 10.857], "face": "(001)", "cells_in_the_ending": 1, "outer_planes_before_relaxing": "Cu, S₂ at 1.2 Å, CdSn at 2.7 Å (the cut goes through a plane of Cu₂, and leaves it partly filled, with Cu)", "on_the_relaxed_bare_face": "each element's outermost atom lies at a depth of 0.0 Å for Cu, 0.1 Å for S, 1.7 Å for Cd and 1.7 Å for Sn", "note": "The lattice lengths are the unstrained crystal's, and the bare levels the strained film's.", "hse06_gap_eV": 1.07, "r2scan_rvv10_gap_without_spin_orbit_coupling_eV": 0.29, "spin_orbit_coupling_included": true, "bare_ionisation_energy_eV": 5.54, "bare_electron_affinity_eV": 4.47}, "fit": "1 cell of Cu₂CdSnS₄(001) on 2 of BaO₂(001), with [100] along [110], in 28.7 Å² and 76 atoms; the film is strained by −3.6% and −3.6% in the plane and +5.0% along its normal", "values": {"valence_offset_eV": 0.57, "conduction_offset_eV": -2.21, "work_of_separation_J_per_m2": 0.48, "shortest_distance_across_A": 2.81, "interface_dipole_eV": 0.57, "alignment": "straddling (type I), with the lower conduction edge in Cu₂CdSnS₄ and the higher valence edge in Cu₂CdSnS₄"}, "standard_errors": {}, "definitions": {"valence_offset_eV": "The film's valence edge less the substrate's.", "conduction_offset_eV": "The film's conduction edge less the substrate's.", "work_of_separation_J_per_m2": "The energy to part the interface into two relaxed slabs, with the film still strained.", "shortest_distance_across_A": "The shortest distance between an atom of the substrate and one of the film.", "interface_dipole_eV": "How far joining raises the film's levels against the substrate's, from where a common vacuum level puts them."}, "search": ["the learned potential PET-MAD, with D3's dispersion, relaxed 32 placings, and has a work of separation of 0.51 J/m² for this one", "BaO₂ ends, before relaxing and in one cell of its face, in O, Ba at 0.7 Å, O at 1.5 Å", "Cu₂CdSnS₄ ends, before relaxing and in one cell of its face, in Cu, S₂ at 1.2 Å, CdSn at 2.7 Å (the cut goes through a plane of Cu₂, and leaves it partly filled, with Cu)"], "other_endings": [], "bonding": "shortest distance across 2.81 Å (Cu–O, the film's atom first); contacts within 1.17 times their covalent radii and 0.7 Å of both atoms' shortest: S–Ba 7.0 per nm² at 3.32 Å", "structure": {"cell_A": [[3.79, 3.79, 0.0], [-3.79, 3.79, 0.0], [0.0, 0.0, 60.48]], "symbols": "O Ba O O Ba O O Ba O O Ba O O Ba O O Ba O O Ba O O Ba O O Ba O O Ba O O Ba O O Ba O Cu S S Cd Sn S S Cu Cu S S Cd Sn S S Cu Cu S S Cd Sn S S Cu Cu S S Cd Sn S S Cu Cu S S Cd Sn S S Cu", "substrate_atoms": 36, "positions_from_the_learned_potential_A": [[-0.0, 7.57, 6.69], [-1.9, 5.67, 7.45], [-0.01, 7.57, 8.19], [1.89, 1.9, 10.09], [-0.0, 7.57, 10.83], [1.9, 1.9, 11.57], [3.79, 3.79, 13.49], [1.9, 1.9, 14.23], [0.0, 0.0, 14.98], [1.9, 1.9, 16.89], [0.0, 0.0, 17.64], [1.9, 1.9, 18.38], [3.79, 3.79, 20.3], [1.89, 1.89, 21.05], [0.0, 7.57, 21.78], [1.85, 1.92, 23.69], [0.01, 7.56, 24.43], [1.87, 1.92, 25.18], [-0.0, 3.78, 6.69], [1.89, 5.67, 7.45], [-0.01, 3.78, 8.19], [1.89, 5.69, 10.09], [-0.0, 3.78, 10.83], [-1.9, 1.9, 11.57], [-0.0, 3.79, 13.49], [-1.9, 1.9, 14.23], [0.0, 3.79, 14.98], [1.9, 5.69, 16.89], [0.0, 3.79, 17.64], [-1.9, 1.9, 18.38], [-0.0, 3.79, 20.3], [1.9, 5.68, 21.05], [-0.0, 3.8, 21.78], [-1.85, 1.89, 23.7], [-0.01, 3.82, 24.43], [-1.86, 1.9, 25.19], [-0.05, 1.91, 53.79], [1.64, 5.78, 53.68], [-1.73, 5.61, 53.68], [1.85, 3.8, 52.12], [-1.94, 3.8, 52.09], [0.0, 0.02, 50.5], [-0.09, 3.8, 50.5], [-0.04, 5.7, 49.26], [-0.04, 1.91, 49.25], [1.85, 1.97, 47.98], [1.85, 5.65, 47.98], [-1.94, 3.81, 46.4], [1.85, 3.81, 46.4], [0.01, 3.81, 44.82], [3.69, 3.81, 44.82], [-0.04, 1.92, 43.55], [-0.04, 5.71, 43.55], [-1.94, 1.97, 42.28], [1.85, 1.86, 42.28], [1.85, 3.81, 40.7], [-1.94, 3.81, 40.7], [0.01, 0.02, 39.12], [-0.1, 3.81, 39.12], [-0.04, 5.71, 37.85], [-0.04, 1.92, 37.85], [1.85, 1.97, 36.58], [1.85, 5.65, 36.58], [-1.94, 3.81, 35.0], [1.85, 3.81, 35.0], [0.01, 3.81, 33.42], [3.69, 3.81, 33.42], [-0.04, 1.92, 32.17], [-0.04, 5.71, 32.14], [-1.92, 1.98, 30.9], [1.85, 1.87, 30.9], [1.86, 3.82, 29.31], [-1.93, 3.81, 29.32], [0.03, 7.39, 27.75], [-0.11, 4.03, 27.75], [-0.05, 1.92, 27.48]], "relaxed_positions_A": [[-0.0, 7.57, 6.69], [-1.9, 5.67, 7.45], [-0.01, 7.57, 8.19], [1.89, 1.9, 10.09], [-0.0, 7.57, 10.83], [1.9, 1.9, 11.57], [3.79, 3.79, 13.49], [1.9, 1.9, 14.23], [0.0, 0.0, 14.98], [1.9, 1.9, 16.89], [0.0, 0.0, 17.64], [1.9, 1.9, 18.38], [3.79, 3.79, 20.3], [1.89, 1.9, 21.04], [0.01, 7.57, 21.77], [1.84, 1.92, 23.72], [0.01, 7.55, 24.42], [1.84, 1.91, 25.21], [-0.0, 3.78, 6.69], [1.89, 5.67, 7.45], [-0.01, 3.78, 8.19], [1.89, 5.69, 10.09], [-0.0, 3.78, 10.83], [-1.9, 1.9, 11.57], [0.0, 3.79, 13.49], [-1.9, 1.9, 14.23], [0.0, 3.79, 14.98], [1.9, 5.69, 16.89], [0.0, 3.79, 17.64], [-1.9, 1.9, 18.38], [0.0, 3.79, 20.3], [1.9, 5.68, 21.04], [-0.0, 3.81, 21.77], [-1.83, 1.89, 23.73], [-0.01, 3.83, 24.42], [-1.84, 1.89, 25.22], [-0.04, 1.91, 53.78], [1.64, 5.78, 53.68], [-1.73, 5.61, 53.68], [1.85, 3.8, 52.12], [-1.94, 3.8, 52.08], [0.01, 0.02, 50.49], [-0.09, 3.8, 50.5], [-0.04, 5.7, 49.26], [-0.04, 1.91, 49.24], [1.85, 1.97, 47.98], [1.86, 5.65, 47.98], [-1.94, 3.81, 46.39], [1.85, 3.81, 46.4], [0.02, 3.81, 44.81], [3.69, 3.81, 44.81], [-0.04, 1.92, 43.54], [-0.04, 5.71, 43.55], [-1.94, 1.97, 42.28], [1.86, 1.86, 42.28], [1.85, 3.81, 40.69], [-1.94, 3.81, 40.7], [0.02, 0.02, 39.11], [-0.1, 3.81, 39.11], [-0.04, 5.71, 37.84], [-0.04, 1.92, 37.85], [1.85, 1.97, 36.58], [1.86, 5.65, 36.58], [-1.94, 3.81, 34.99], [1.85, 3.81, 35.0], [0.02, 3.81, 33.41], [3.69, 3.81, 33.41], [-0.04, 1.92, 32.16], [-0.04, 5.71, 32.14], [-1.93, 1.97, 30.89], [1.84, 1.86, 30.89], [1.85, 3.81, 29.3], [-1.94, 3.81, 29.31], [0.02, 7.38, 27.73], [-0.11, 4.02, 27.73], [-0.06, 1.91, 27.39]], "largest_force_eV_per_A": 0.066}, "notes_on_the_results": {"known_limit": "Our DFT code often warns that a k-mesh, which is shifted off Γ, lacks the crystal's symmetry. For 107 bulk crystals with that warning, the HSE06 gaps were within 0.1 eV of VASP's. Its effect on the slabs is untested. ", "warnings": ["Cu₂CdSnS₄'s bare levels, and so the dipole, are those of its partly filled plane, and may be far from a real surface's. So may the line-up, where the crystals hardly bond."]}, "run_times": ["structure search with the learned potential PET-MAD and D3 (76 atoms): 60 s on 16 vCPUs (AMD EPYC).", "r²SCAN+rVV10 potentials and edges of a bulk crystal in our DFT code, 2 runs (3 to 8 atoms): 4 to 5 s each on 16 vCPUs (AMD EPYC, Intel Xeon).", "HSE06 band edges of a bulk crystal in our DFT code, 2 runs (3 to 8 atoms): 8 to 10 s each on 16 vCPUs (AMD EPYC).", "r²SCAN+rVV10 relaxation of a slab in our DFT code, 3 runs (36 to 76 atoms): 27 to 395 s each on 16 vCPUs (AMD EPYC, Intel Xeon).", "r²SCAN+rVV10 single point of a slab in our DFT code, 3 runs (36 to 76 atoms): 11 to 85 s each on 16 vCPUs (AMD EPYC, Intel Xeon)."]}